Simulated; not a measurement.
{"formula": "MnTi5Se10", "space_group": "P-1", "property": "Bader charges", "method": {"name": "r²SCAN, with Bader's analysis of the density", "program": "our DFT code", "known_error": "In our tests on over 100 crystals, our DFT code's and VASP's mean charges of an element differed by 0.01 e in the median, and by about 0.3 e at most, in perchlorates, where our DFT code's match a calculation with all the electrons."}, "notes": ["Sites are numbered by element in the order of the structure's list, and are given only where an element's atoms differ by 0.05 e or more.", "A Bader charge is not an oxidation state: in a salt it's usually smaller, and in an alloy it also counts how the atoms share the space.", "Our own script averages the atoms' charges, and gives any maximum of the density on a bond between two like atoms of a non-metal or metalloid to those atoms.", "Electrons between the atoms, as in an electride, count as an atom's unless the density has a maximum there.", "The remaining notes are on the crystal's structure and ground state.", "Without a U, r²SCAN can turn an insulating sulfide or selenide with moments into a metal, as r²SCAN did GaV₄S₈ in our tests, though most such metals had no gap in HSE06 either.", "r²SCAN can give a metal moments that are too large, or that the real one lacks, and can choose the wrong order."], "values": {"mean_charges_e": {"Mn": 1.16, "Ti": 1.68, "Se": -0.95}, "charges_of_unlike_sites_e": {"Se1": -0.99, "Se2": -0.89, "Se3": -1.0, "Se4": -1.0, "Se5": -0.89}, "mean_basin_volumes_Å3": {"Mn": 11.8, "Ti": 9.8, "Se": 28.8}}, "structure": {"cell": {"a": 6.216, "b": 7.227, "c": 8.784, "alpha": 108.16, "beta": 110.38, "gamma": 90.35}, "sites": [["Mn", "1a", 0, 0, 0], ["Ti", "1e", 0.5, 0.5, 0], ["Ti", "2i", 0.091, 0.6989, 0.2025], ["Ti", "2i", 0.3122, 0.1019, 0.5994], ["Se", "2i", 0.0167, 0.9512, 0.6938], ["Se", "2i", 0.1906, 0.4438, 0.7026], ["Se", "2i", 0.2173, 0.3555, 0.1025], ["Se", "2i", 0.3855, 0.8449, 0.1013], ["Se", "2i", 0.412, 0.7539, 0.4977]], "relaxed_in": "r²SCAN", "starting_structure": "a guess, made by putting other elements into another crystal's structure, and relaxing or resizing it with learned potentials"}, "ground_state": {"method": "r²SCAN", "program": "our DFT code", "energy_above_hull_meV_per_atom": 3, "magnetic_order": "antiferromagnetic"}, "run_times": {"this_property": ["Our DFT code, r²SCAN single point with Bader charges (32 atoms, 320 k-points, spin-polarised): 8.7 min on 32 vCPUs (Intel Xeon)."]}}